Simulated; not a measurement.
{"material": "Fd-3m Ge(110) on F-43m GaAs(110)", "family": "junctions of semiconductors and insulators", "design": {"substrate": "GaAs", "film": "Ge", "fit": 1}, "method": "One abrupt interface between two stoichiometric slabs in vacuum, at 0 K, with the film strained to the substrate. Indices are on the axes of each space group's standard setting. Each crystal was relaxed beforehand in r²SCAN+rVV10 in VASP. The learned potential PET-MAD ranked its faces and endings, and with D3 chose the arrangement, and but for magnetic metals and some other magnets set the film's thinning and inner displacements and each slab's far face, which DFT holds as they are. r²SCAN+rVV10 in our DFT code (PAW, 480 eV, dipole correction) relaxed up to 6 Å on each side of the interface, and the same atoms of each slab alone, for up to three pairs of endings. The values are those of the pair with the highest work of separation less the cost of its two cuts, which is the potential's less what the bare slabs gain in DFT. Band edges are those of the unstrained bulk crystals in HSE06, plus any spin–orbit shift from r²SCAN in VASP, lined up by the atoms' potentials in each slab's middle, and followed to the interface along any field there.", "check_against_measurements": {"summary": "The valence offsets were compared with published measurements on 103 pairs, whatever face was measured, and the conduction offsets on 40, many of them derived from measured gaps. They were 0.91 and 0.93 eV off (root mean square). Half of the valence offsets were within 0.38 eV, but 19 missed by over 1 eV, and the worst by 3.9 eV. Sorted afterwards, those with a face that is said to be made neutral by a partly filled plane, or with a warning of a field, did no better than predicting no change, and those with a gap of over 6 eV were about 1.2 eV off. The work and the dipole are unchecked. About a fifth of the library was added after this comparison: most of its magnets, ordered alloys and semimetals, every crystal of over 24 atoms, and those with Pr, Nd or a noble gas.", "properties": {"valence offset": {"bar": "missed, with a mean error in a change of 0.92 eV, against a bar of 0.35 and 1.76 for predicting no change", "least_change_taken_as_resolved": "0.95 eV"}, "conduction offset": {"bar": "missed, with a mean error in a change of 0.70 eV, against a bar of 0.35 and 1.42 for predicting no change", "least_change_taken_as_resolved": "0.95 eV"}}}, "known_limit": "Our DFT code often warns that a k-mesh, which is shifted off Γ, lacks the crystal's symmetry. For 107 bulk crystals with that warning, the HSE06 gaps were within 0.1 eV of VASP's. Its effect on the slabs is untested.", "warnings": ["Nothing tests how far the two crystals would react in time, or whether this interface could be grown. Other faces, endings or oxygen contents can give very different values."], "substrate": {"formula": "GaAs", "space_group": "F-43m", "lattice_lengths_A": [5.65, 5.65, 5.65], "face": "(110)", "cells_in_the_ending": 1, "outer_planes_before_relaxing": "GaAs, GaAs at 2.0 Å", "on_the_relaxed_bare_face": "each element's outermost atom lies at a depth of 0.0 Å for As and 0.7 Å for Ga", "hse06_gap_eV": 1.31, "r2scan_rvv10_gap_without_spin_orbit_coupling_eV": 1.02, "spin_orbit_coupling_included": true, "bare_ionisation_energy_eV": 5.17, "bare_electron_affinity_eV": 3.87}, "film": {"formula": "Ge", "space_group": "Fd-3m", "lattice_lengths_A": [5.658, 5.658, 5.658], "face": "(110)", "cells_in_the_ending": 1, "outer_planes_before_relaxing": "Ge₂, Ge₂ at 2.0 Å", "note": "The lattice lengths are the unstrained crystal's, and the bare levels the strained film's.", "hse06_gap_eV": 0.67, "r2scan_rvv10_gap_without_spin_orbit_coupling_eV": 0.44, "spin_orbit_coupling_included": true, "bare_ionisation_energy_eV": 4.72, "bare_electron_affinity_eV": 4.05}, "fit": "1 cell of Ge(110) on 1 of GaAs(110), with [1-10] along [1-10], in 22.6 Å² and 48 atoms; the film is strained by −0.1% and −0.1% in the plane and +0.2% along its normal", "values": {"valence_offset_eV": 0.59, "conduction_offset_eV": -0.05, "work_of_separation_J_per_m2": 2.1, "shortest_distance_across_A": 2.43, "interface_dipole_eV": 0.14, "alignment": "between types I and II, as the two conduction edges are nearly level"}, "standard_errors": {}, "definitions": {"valence_offset_eV": "The film's valence edge less the substrate's.", "conduction_offset_eV": "The film's conduction edge less the substrate's.", "work_of_separation_J_per_m2": "The energy to part the interface into two relaxed slabs, with the film still strained.", "shortest_distance_across_A": "The shortest distance between an atom of the substrate and one of the film.", "interface_dipole_eV": "How far joining raises the film's levels against the substrate's, from where a common vacuum level puts them."}, "search": ["the learned potential PET-MAD, with D3's dispersion, relaxed 32 placings, and has a work of separation of 2.09 J/m² for this one", "GaAs ends, before relaxing and in one cell of its face, in GaAs, GaAs at 2.0 Å", "Ge ends, before relaxing and in one cell of its face, in Ge₂, Ge₂ at 2.0 Å", "the far face of Ge, away from the interface, is capped with hydrogen, which the count of atoms includes"], "other_endings": [], "bonding": "shortest distance across 2.43 Å (Ge–Ga, the film's atom first); contacts within 1.17 times their covalent radii and 0.7 Å of both atoms' shortest: Ge–Ga 4.4 per nm² at 2.43 Å, Ge–As 4.4 per nm² at 2.45 Å", "structure": {"cell_A": [[3.995, 0.0, 0.0], [0.0, 5.65, 0.0], [0.0, 0.0, 60.48]], "symbols": "Ga As Ga As Ga As Ga As Ga As Ga As Ga As Ga As Ga As Ga As Ga As Ga As Ge Ge Ge Ge Ge Ge Ge Ge Ge Ge Ge Ge Ge Ge Ge Ge Ge Ge Ge Ge Ge Ge H H", "substrate_atoms": 24, "positions_from_the_learned_potential_A": [[1.99, 2.42, 8.18], [3.99, 1.23, 7.51], [3.99, 0.01, 9.66], [1.99, 4.25, 9.76], [2.0, 2.81, 11.76], [3.99, 1.39, 11.73], [0.0, 0.0, 13.74], [2.0, 4.24, 13.74], [2.0, 2.82, 15.74], [0.0, 1.41, 15.74], [0.0, 0.0, 17.74], [2.0, 4.24, 17.74], [2.0, 2.82, 19.73], [0.0, 1.41, 19.73], [0.0, 0.0, 21.73], [2.0, 4.24, 21.73], [2.0, 2.82, 23.73], [0.0, 1.41, 23.73], [0.0, 5.65, 25.71], [2.0, 4.24, 25.73], [2.0, 2.81, 27.71], [0.0, 1.41, 27.71], [0.0, 0.05, 29.74], [2.0, 4.28, 29.7], [0.0, 1.6, 51.73], [2.0, 2.98, 51.73], [2.0, 4.41, 49.75], [0.0, 0.17, 49.76], [3.99, 1.58, 47.75], [2.0, 3.0, 47.75], [1.99, 4.41, 45.75], [3.99, 0.17, 45.75], [3.99, 1.58, 43.74], [1.99, 3.0, 43.74], [1.99, 4.41, 41.74], [3.99, 0.17, 41.74], [3.99, 1.58, 39.73], [1.99, 3.0, 39.73], [1.99, 4.41, 37.73], [3.99, 0.17, 37.73], [3.99, 1.58, 35.73], [2.0, 3.0, 35.72], [2.0, 4.41, 33.71], [0.0, 0.18, 33.72], [0.0, 1.52, 31.68], [2.0, 2.94, 31.75], [0.0, 0.69, 52.97], [2.0, 3.89, 52.97]], "relaxed_positions_A": [[1.99, 2.42, 8.18], [3.99, 1.23, 7.51], [3.99, 0.01, 9.66], [1.99, 4.25, 9.76], [2.0, 2.81, 11.76], [3.99, 1.39, 11.73], [0.0, 0.0, 13.74], [2.0, 4.24, 13.74], [2.0, 2.82, 15.74], [0.0, 1.41, 15.74], [0.0, 0.0, 17.74], [2.0, 4.24, 17.74], [2.0, 2.82, 19.73], [0.0, 1.41, 19.73], [0.0, 0.0, 21.73], [2.0, 4.24, 21.73], [2.0, 2.82, 23.73], [0.0, 1.41, 23.73], [0.0, 5.65, 25.72], [2.0, 4.24, 25.73], [2.0, 2.81, 27.72], [0.0, 1.41, 27.71], [0.0, 0.06, 29.75], [2.0, 4.28, 29.7], [0.0, 1.6, 51.73], [2.0, 2.98, 51.73], [2.0, 4.4, 49.75], [0.0, 0.17, 49.75], [4.0, 1.58, 47.75], [2.0, 2.99, 47.75], [2.0, 4.4, 45.75], [4.0, 0.17, 45.75], [4.0, 1.58, 43.74], [2.0, 2.99, 43.74], [2.0, 4.4, 41.74], [4.0, 0.17, 41.74], [4.0, 1.58, 39.73], [2.0, 2.99, 39.73], [2.0, 4.4, 37.73], [4.0, 0.17, 37.73], [4.0, 1.58, 35.73], [2.0, 2.99, 35.72], [2.0, 4.41, 33.72], [0.0, 0.17, 33.73], [0.0, 1.52, 31.7], [2.0, 2.93, 31.75], [0.01, 0.68, 52.97], [2.0, 3.89, 52.97]], "largest_force_eV_per_A": 0.013}, "run_times": ["structure search with the learned potential PET-MAD and D3 (48 atoms): 111 s on 16 vCPUs (AMD EPYC).", "r²SCAN+rVV10 potentials and edges of a bulk crystal in our DFT code, 2 runs (2 atoms): 3 to 9 s each on 16 vCPUs (AMD EPYC, Intel Xeon).", "HSE06 band edges of a bulk crystal in our DFT code, 2 runs (2 atoms): 4 to 11 s each on 16 vCPUs (AMD EPYC, Intel Xeon).", "r²SCAN+rVV10 relaxation of a slab in our DFT code, 3 runs (24 to 48 atoms): 18 to 91 s each on 16 vCPUs (AMD EPYC, Intel Xeon).", "r²SCAN+rVV10 single point of a slab in our DFT code, 3 runs (24 to 48 atoms): 21 to 46 s each on 16 vCPUs (AMD EPYC, Intel Xeon)."]}